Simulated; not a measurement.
{"material": "Fm-3m ScSb(100) on P6₃/mmc BN(0001)", "family": "metals on semiconductors and insulators", "design": {"substrate": "BN", "film": "ScSb", "fit": 1}, "method": "One abrupt interface between two stoichiometric slabs in vacuum, at 0 K, with the film strained to the substrate. Indices are on the axes of each space group's standard setting. Each crystal was relaxed beforehand in r²SCAN+rVV10 in VASP. The learned potential PET-MAD ranked its faces and endings, and with D3 chose the arrangement, and but for magnetic metals and some other magnets set the film's thinning and inner displacements and each slab's far face, which DFT holds as they are. r²SCAN+rVV10 in our DFT code (PAW, 480 eV, dipole correction) relaxed up to 6 Å on each side of the interface, and the same atoms of each slab alone, for up to three pairs of endings. The values are those of the pair with the highest work of separation less the cost of its two cuts, which is the potential's less what the bare slabs gain in DFT. Band edges are those of the unstrained bulk crystals in HSE06, plus any spin–orbit shift from r²SCAN in VASP, lined up by the atoms' potentials in each slab's middle, and followed to the interface along any field there.", "check_against_measurements": {"summary": "The barriers were compared with published measurements on 249 pairs, whatever face was measured and with a pair's two barriers related by its measured gap, and were 0.45 eV off for electrons and 0.53 for holes (root mean square), with the largest misses on wide gaps. Their differences between two substrates under one metal beat predicting none, though for electrons only narrowly without the gaps of over 5 eV, but those between two metals on one substrate didn't: they were 0.44 eV off against 0.38, though 70% of those measured at 0.2 eV or more had the right sign. The works were compared with those of 62 pairs, mostly from liquid drops on ceramics or glass and then raised by 28% (the median by which the solid metals' calculated surface energies exceed their liquids' measured surface tensions), and were 0.76 J/m² too high on average, most of all on nitrides, SiC and diamond, and their differences were worse than predicting none (1.04 against 0.54 J/m²). The dipole is unchecked. Where two metals' barriers were calculated to differ by 0.65 eV or more, the measured difference was typically a third of that, so a ranking of metals is the calculation's, and may not hold in real contacts. The 25 electron barriers that were calculated at 0.6 eV or less, with 1.5 eV or more for holes, were 0.5 eV too low on average. About a fifth of the library was added after this comparison: most of its magnets, ordered alloys and semimetals, every crystal of over 24 atoms, and those with Pr, Nd or a noble gas. Eleven electron barriers with those metals, seven of them Cr's, were then 0.77 eV off, or 0.43 without Cr on BN, which was 2.2 eV too low. Three more were stopped unfinished.", "properties": {"electron barrier": {"bar": "missed, with an error in a change of substrate of 0.63 eV, against a bar of 0.40 and 1.31 for predicting no change", "least_change_taken_as_resolved": "0.65 eV"}, "hole barrier": {"bar": "missed, with an error in a change of substrate of 0.80 eV, against a bar of 0.40 and 1.71 for predicting no change", "least_change_taken_as_resolved": "0.8 eV"}}, "failed": {"a barrier's change between two metals on one substrate": "an error of 0.44 eV, against a bar of 0.40 and 0.38 for predicting no change", "work of separation": "an error in a change of 1.04 J/m², against a bar of 0.45 and 0.54 for predicting no change"}}, "known_limit": "Against measurements of liquid metals on crystals with a gap, this method's works of separation did worse than predicting no change. They are those of ideal, clean faces, and can be many times the measured ones, above all on diamond, SiC and nitrides.", "warnings": ["Nothing tests how far the two crystals would react in time, or whether this interface could be grown. Other faces, endings or oxygen contents can give very different values."], "substrate": {"formula": "BN", "space_group": "P6_3/mmc", "lattice_lengths_A": [2.502, 2.502, 6.471], "face": "(0001)", "cells_in_the_ending": 1, "outer_planes_before_relaxing": "BN, BN at 3.2 Å", "on_the_relaxed_bare_face": "each element's outermost atom lies at a depth of 0.0 Å for B and 0.0 Å for N", "hse06_gap_eV": 5.52, "r2scan_rvv10_gap_without_spin_orbit_coupling_eV": 4.72, "spin_orbit_coupling_included": false, "bare_ionisation_energy_eV": 6.58, "bare_electron_affinity_eV": 1.07}, "film": {"formula": "ScSb", "space_group": "Fm-3m", "lattice_lengths_A": [5.872, 5.872, 5.872], "face": "(100)", "cells_in_the_ending": 1, "outer_planes_before_relaxing": "ScSb, ScSb at 2.9 Å", "on_the_relaxed_bare_face": "each element's outermost atom lies at a depth of 0.0 Å for Sb and 0.3 Å for Sc", "note": "The lattice lengths are the unstrained crystal's, and the bare levels the strained film's.", "bare_work_function_eV": 4.27}, "fit": "3 cells of ScSb(100) on 10 of BN(0001), with [011] along [1-100], in 54.2 Å² and 144 atoms; the film is strained by +4.4% and +0.4% in the plane and −0.7% along its normal", "values": {"electron_barrier_eV": 2.87, "hole_barrier_eV": 2.65, "work_of_separation_J_per_m2": 0.31, "shortest_distance_across_A": 3.81, "interface_dipole_eV": 0.33}, "standard_errors": {}, "definitions": {"electron_barrier_eV": "The substrate's conduction edge less the Fermi level.", "hole_barrier_eV": "The Fermi level less the substrate's valence edge.", "work_of_separation_J_per_m2": "The energy to part the interface into two relaxed slabs, with the film still strained.", "shortest_distance_across_A": "The shortest distance between an atom of the substrate and one of the film.", "interface_dipole_eV": "How far joining raises the film's levels against the substrate's, from where a common vacuum level puts them."}, "search": ["the learned potential PET-MAD, with D3's dispersion, relaxed 32 placings, and has a work of separation of 0.27 J/m² for this one", "BN ends, before relaxing and in one cell of its face, in BN, BN at 3.2 Å", "ScSb ends, before relaxing and in one cell of its face, in ScSb, ScSb at 2.9 Å"], "other_endings": [], "bonding": "shortest distance across 3.81 Å (Sb–B, the film's atom first); contacts within 1.17 times their covalent radii and 0.7 Å of both atoms' shortest: none", "structure": {"cell_A": [[0.0, 4.334, 0.0], [-12.511, 0.0, 0.0], [0.0, 0.0, 43.2]], "symbols": "B N B N B N B N B N B N B N B N B N B N B N B N B N B N B N B N B N B N B N B N B N B N B N B N B N B N B N B N B N B N B N B N B N B N B N B N B N B N B N B N B N B N B N B N B N B N B N B N B N B N B N B N B N B N B N B N B N B N B N B N Sc Sb Sc Sb Sc Sb Sc Sb Sc Sb Sc Sb Sc Sb Sc Sb Sc Sb Sc Sb Sc Sb Sc Sb", "substrate_atoms": 120, "positions_from_the_learned_potential_A": [[-9.99, 1.44, 6.91], [-8.74, 0.72, 6.91], [-8.77, 0.71, 10.23], [-10.02, 1.44, 10.23], [-10.01, 1.44, 13.6], [-8.76, 0.72, 13.6], [-8.76, 0.72, 16.84], [-10.01, 1.44, 16.84], [-10.01, 1.45, 20.2], [-8.76, 0.72, 20.19], [-8.76, 0.72, 23.48], [-10.02, 1.44, 23.49], [-11.24, 3.61, 6.91], [-9.99, 2.89, 6.91], [-10.02, 2.88, 10.23], [-11.27, 3.6, 10.23], [-11.26, 3.61, 13.6], [-10.01, 2.89, 13.6], [-10.01, 2.89, 16.84], [-11.26, 3.61, 16.84], [-11.26, 3.61, 20.2], [-10.01, 2.89, 20.2], [-10.02, 2.88, 23.48], [-11.27, 3.61, 23.49], [-7.49, 1.44, 6.91], [-6.24, 0.72, 6.91], [-6.27, 0.71, 10.23], [-7.52, 1.44, 10.23], [-7.51, 1.44, 13.6], [-6.26, 0.72, 13.6], [-6.26, 0.72, 16.84], [-7.51, 1.44, 16.84], [-7.5, 1.45, 20.19], [-6.25, 0.72, 20.19], [-6.26, 0.72, 23.48], [-7.51, 1.44, 23.48], [-8.74, 3.61, 6.91], [-7.49, 2.89, 6.91], [-7.52, 2.88, 10.23], [-8.77, 3.6, 10.23], [-8.76, 3.61, 13.6], [-7.51, 2.89, 13.6], [-7.51, 2.89, 16.84], [-8.76, 3.61, 16.84], [-8.76, 3.61, 20.2], [-7.5, 2.89, 20.19], [-7.51, 2.89, 23.46], [-8.76, 3.61, 23.47], [-4.99, 1.44, 6.91], [-3.74, 0.72, 6.91], [-3.76, 0.71, 10.23], [-5.01, 1.44, 10.23], [-5.0, 1.44, 13.6], [-3.75, 0.72, 13.6], [-3.75, 0.72, 16.84], [-5.0, 1.44, 16.84], [-5.0, 1.45, 20.19], [-3.75, 0.72, 20.19], [-3.76, 0.72, 23.48], [-5.01, 1.44, 23.48], [-6.24, 3.61, 6.91], [-4.99, 2.89, 6.91], [-5.01, 2.88, 10.23], [-6.27, 3.6, 10.23], [-6.26, 3.61, 13.6], [-5.0, 2.89, 13.6], [-5.0, 2.89, 16.84], [-6.26, 3.61, 16.84], [-6.25, 3.61, 20.19], [-5.0, 2.89, 20.19], [-5.01, 2.89, 23.47], [-6.26, 3.61, 23.44], [-2.49, 1.44, 6.91], [-1.23, 0.72, 6.91], [-1.26, 0.71, 10.23], [-2.51, 1.44, 10.23], [-2.5, 1.44, 13.6], [-1.25, 0.72, 13.6], [-1.25, 0.72, 16.84], [-2.5, 1.44, 16.84], [-2.5, 1.45, 20.2], [-1.25, 0.72, 20.2], [-1.26, 0.72, 23.5], [-2.51, 1.44, 23.49], [-3.74, 3.61, 6.91], [-2.49, 2.89, 6.91], [-2.51, 2.88, 10.23], [-3.76, 3.6, 10.23], [-3.75, 3.61, 13.6], [-2.5, 2.89, 13.6], [-2.5, 2.89, 16.84], [-3.75, 3.61, 16.84], [-3.75, 3.61, 20.2], [-2.5, 2.89, 20.2], [-2.51, 2.88, 23.48], [-3.76, 3.61, 23.48], [-12.49, 1.44, 6.91], [-11.24, 0.72, 6.91], [-11.27, 0.71, 10.23], [-0.01, 1.44, 10.23], [0.0, 1.44, 13.6], [-11.26, 0.72, 13.6], [-11.26, 0.72, 16.84], [0.0, 1.44, 16.84], [-12.51, 1.45, 20.2], [-11.26, 0.72, 20.2], [-11.26, 0.72, 23.5], [-0.01, 1.44, 23.52], [-1.23, 3.61, 6.91], [-12.49, 2.89, 6.91], [-0.01, 2.88, 10.23], [-1.26, 3.6, 10.23], [-1.25, 3.61, 13.6], [0.0, 2.89, 13.6], [0.0, 2.89, 16.84], [-1.25, 3.61, 16.84], [-1.25, 3.61, 20.2], [-12.51, 2.89, 20.2], [-0.01, 2.89, 23.5], [-1.26, 3.61, 23.48], [-10.4, 0.01, 36.02], [-12.48, 2.17, 36.29], [-12.48, 2.17, 33.29], [-10.39, 0.0, 33.21], [-10.39, 0.01, 30.23], [-12.48, 2.18, 30.41], [-12.48, 2.18, 27.61], [-10.39, 0.01, 27.25], [-6.22, 0.01, 36.02], [-8.31, 2.17, 36.29], [-8.31, 2.17, 33.29], [-6.22, 0.0, 33.21], [-6.22, 0.01, 30.23], [-8.31, 2.18, 30.42], [-8.31, 2.18, 27.62], [-6.22, 0.01, 27.25], [-2.05, 0.01, 36.02], [-4.14, 2.17, 36.29], [-4.13, 2.17, 33.29], [-2.05, 0.0, 33.21], [-2.05, 0.01, 30.23], [-4.14, 2.18, 30.42], [-4.14, 2.18, 27.62], [-2.05, 0.01, 27.25]], "relaxed_positions_A": [[-9.99, 1.44, 6.91], [-8.74, 0.72, 6.91], [-8.77, 0.71, 10.23], [-10.02, 1.44, 10.23], [-10.01, 1.44, 13.6], [-8.76, 0.72, 13.6], [-8.76, 0.72, 16.84], [-10.01, 1.44, 16.84], [-10.01, 1.44, 20.16], [-8.76, 0.72, 20.16], [-8.76, 0.73, 23.49], [-10.01, 1.45, 23.47], [-11.24, 3.61, 6.91], [-9.99, 2.89, 6.91], [-10.02, 2.88, 10.23], [-11.27, 3.6, 10.23], [-11.26, 3.61, 13.6], [-10.01, 2.89, 13.6], [-10.01, 2.89, 16.84], [-11.26, 3.61, 16.84], [-11.26, 3.61, 20.17], [-10.01, 2.89, 20.16], [-10.01, 2.89, 23.47], [-11.26, 3.62, 23.46], [-7.49, 1.44, 6.91], [-6.24, 0.72, 6.91], [-6.27, 0.71, 10.23], [-7.52, 1.44, 10.23], [-7.51, 1.44, 13.6], [-6.26, 0.72, 13.6], [-6.26, 0.72, 16.84], [-7.51, 1.44, 16.84], [-7.51, 1.44, 20.16], [-6.26, 0.72, 20.16], [-6.26, 0.73, 23.49], [-7.51, 1.45, 23.5], [-8.74, 3.61, 6.91], [-7.49, 2.89, 6.91], [-7.52, 2.88, 10.23], [-8.77, 3.6, 10.23], [-8.76, 3.61, 13.6], [-7.51, 2.89, 13.6], [-7.51, 2.89, 16.84], [-8.76, 3.61, 16.84], [-8.76, 3.61, 20.16], [-7.51, 2.89, 20.16], [-7.51, 2.9, 23.48], [-8.76, 3.62, 23.48], [-4.99, 1.44, 6.91], [-3.74, 0.72, 6.91], [-3.76, 0.71, 10.23], [-5.01, 1.44, 10.23], [-5.0, 1.44, 13.6], [-3.75, 0.72, 13.6], [-3.75, 0.72, 16.84], [-5.0, 1.44, 16.84], [-5.01, 1.44, 20.16], [-3.76, 0.72, 20.16], [-3.76, 0.72, 23.49], [-5.01, 1.45, 23.5], [-6.24, 3.61, 6.91], [-4.99, 2.89, 6.91], [-5.01, 2.88, 10.23], [-6.27, 3.6, 10.23], [-6.26, 3.61, 13.6], [-5.0, 2.89, 13.6], [-5.0, 2.89, 16.84], [-6.26, 3.61, 16.84], [-6.26, 3.61, 20.16], [-5.01, 2.89, 20.16], [-5.01, 2.9, 23.48], [-6.26, 3.62, 23.46], [-2.49, 1.44, 6.91], [-1.23, 0.72, 6.91], [-1.26, 0.71, 10.23], [-2.51, 1.44, 10.23], [-2.5, 1.44, 13.6], [-1.25, 0.72, 13.6], [-1.25, 0.72, 16.84], [-2.5, 1.44, 16.84], [-2.51, 1.44, 20.16], [-1.25, 0.72, 20.17], [-1.26, 0.73, 23.49], [-2.51, 1.45, 23.48], [-3.74, 3.61, 6.91], [-2.49, 2.89, 6.91], [-2.51, 2.88, 10.23], [-3.76, 3.6, 10.23], [-3.75, 3.61, 13.6], [-2.5, 2.89, 13.6], [-2.5, 2.89, 16.84], [-3.75, 3.61, 16.84], [-3.76, 3.61, 20.16], [-2.5, 2.89, 20.16], [-2.51, 2.89, 23.47], [-3.76, 3.61, 23.49], [-12.49, 1.44, 6.91], [-11.24, 0.72, 6.91], [-11.27, 0.71, 10.23], [-0.01, 1.44, 10.23], [0.0, 1.44, 13.6], [-11.26, 0.72, 13.6], [-11.26, 0.72, 16.84], [0.0, 1.44, 16.84], [-12.51, 1.44, 20.16], [-11.26, 0.72, 20.17], [-11.26, 0.73, 23.49], [-0.0, 1.45, 23.51], [-1.23, 3.61, 6.91], [-12.49, 2.89, 6.91], [-0.01, 2.88, 10.23], [-1.26, 3.6, 10.23], [-1.25, 3.61, 13.6], [0.0, 2.89, 13.6], [0.0, 2.89, 16.84], [-1.25, 3.61, 16.84], [-1.25, 3.61, 20.17], [-12.51, 2.89, 20.17], [-0.0, 2.9, 23.47], [-1.26, 3.62, 23.46], [-10.39, 0.01, 35.95], [-12.47, 2.18, 36.22], [-12.47, 2.17, 33.22], [-10.39, 0.01, 33.14], [-10.39, 0.01, 30.21], [-12.47, 2.17, 30.31], [-12.47, 2.17, 27.48], [-10.39, 0.0, 27.23], [-6.22, 0.01, 35.95], [-8.3, 2.18, 36.22], [-8.3, 2.17, 33.22], [-6.22, 0.01, 33.14], [-6.22, 0.01, 30.21], [-8.3, 2.17, 30.31], [-8.3, 2.17, 27.48], [-6.22, -0.0, 27.23], [-2.05, 0.01, 35.95], [-4.13, 2.18, 36.22], [-4.13, 2.17, 33.22], [-2.05, 0.01, 33.14], [-2.05, 0.01, 30.21], [-4.13, 2.17, 30.31], [-4.13, 2.17, 27.48], [-2.05, 0.0, 27.24]], "largest_force_eV_per_A": 0.057}, "run_times": ["structure search with the learned potential PET-MAD and D3 (144 atoms): 391 s on 16 vCPUs (Intel Xeon).", "r²SCAN+rVV10 potentials and edges of a bulk crystal in our DFT code (4 atoms): 3 s on 16 vCPUs (AMD EPYC).", "HSE06 band edges of a bulk crystal in our DFT code (4 atoms): 4 s on 16 vCPUs (AMD EPYC).", "r²SCAN+rVV10 relaxation of a slab in our DFT code, 3 runs (24 to 144 atoms): 23 to 196 s each on 16 vCPUs (AMD EPYC, Intel Xeon).", "r²SCAN+rVV10 single point of a slab in our DFT code, 3 runs (24 to 144 atoms): 49 to 254 s each on 16 vCPUs (Intel Xeon)."]}